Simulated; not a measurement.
{"series": "Thermal ALD from Rh(CH2CHCH2)3 and HCOOH", "what_changes": "the film or its face", "about": "These values are gathered from the members' own records, and the series may have further members that aren't given here. A pair of members is compared in the methods that have both. The methods disagree on it if two put it in opposite orders, each by more than any stated margin, and it's otherwise too close to tell if one is within that margin. Signs are counted likewise. A percentage is null where the mean size is within the margin. Agreement between methods doesn't show that they're right.", "quantities": [{"quantity": "the lowest temperature at which the film grows, limited or not, in K", "methods_and_checks": ["Our own mean-field simulations of thermal ALD on one face of the film, every 25 °C from 50 to 650 °C, with rate constants from plane-wave DFT: rev-vdW-DF2's structures and vibrations, and each functional's single points. Doses are 10 Pa of the precursor for 2 s and 100 Pa of each co-reactant for 10 s. optB88-vdW is close kin to rev-vdW-DF2, and RPBE has no dispersion, which can give a molecule a false barrier to landing. The model has only the film's own surface and buries free carbon only where a quantity says so, so it can miss the decomposition that ends a real window. It assumes that by-products never return, so that an uphill cycle can run, that a dose of Si or B limits itself, and that just one layer of a compound film can react in a cycle, and mixes freely. It also assumes that H and a co-reactant's own species don't crowd the precursor's, though in DFT's layers they do. Many windows rest on that, so a note gives rev-vdW-DF2's value with shared crowding where it differs. Each cycle has its own list of steps, whose choice can change a carbon-bearing precursor's growth hundreds of times, and decide whether there is any. A full layer can jam, since a step's products need their whole size in it, which can give a false lack of growth. Growth can be very sensitive to those sizes: making one residue 7% smaller cut one cycle's a hundredfold, and giving fragments that differ only in H their own sizes, in place of one, moved some onsets by over 200 K, in several functionals alike. Growth counts as the film's where it's near its composition, the precursor doesn't go on depositing with its residues, and no one foreign solid stays favoured, with over one atom a nm² of its foreign elements on the face, through all the doses (in unlimited growth, the precursor's) of the last cycle, or of most of the last ones where they swing. One usually is after some dose, so a real film may be impure. Growth doesn't count as self-limited where a longer dose of the precursor, or of a co-reactant with Al or Zn, was found to raise the deposit steeply, to several layers. All four functionals put every checked deposition from a halide, a carbonyl or RuO4 too far uphill, by about half of its enthalpy's mean size, so a lack of growth, or etching, may be false even where they agree. This model missed our pass mark against published processes (70% of each outcome right, and temperatures within 50 K, better than guessing their median and 75% in order). So did an earlier version, whose cases guided its changes. It ran at its own doses, on flat faces, and is fitted to no case, but wasn't built blind to any. Growth counted, self-limited or not, at any temperature that the paper tried, unless one foreign solid stayed favoured. The figures are rev-vdW-DF2's. Its new cases are too few for a pass. Of 6 processes that grew the metal, it grew it in 3, but all of those are just old cases with one more dose. In 6 that grew an oxide or a nitride, it grew no metal, but nothing else either. For 7 precursors, its temperatures of decomposition were a mean 219 K from the published ones (42% of the absolute temperature; +162 K with its sign), or 120 K (23%; +40 K) if their carbon can become graphite, against 85 K for guessing their median. Many of the published ones are only upper bounds, and one is disputed. On the old cases, which are no test of the changes, it grew the metal in 19 of the 24 that did (RPBE in 4, and rev-vdW-DF2 in 2 if every adsorbate crowds every other), and wrongly in 3 of the 11 that didn't. It was off by 78 K (16%; +58 K) in 18 lowest reported temperatures of growth, against 47 K for guessing, and by 267 K (50%; +255 K) in 8 of decomposition, or 126 K (24%; +37 K) with graphite, against 86 K. Temperatures outside 50 to 650 °C count as those ends, and without graphite 9 of the 15 precursors didn't decompose below 650 °C. Most of the processes that grew the metal burn the ligands of Ru, Rh or Ir, and none confirms the model's growth from a chloride, or of a silicide or an aluminide. The model also missed our pass mark on published processes for Co, Cu, Ni, Pt, W and four nitrides, with no silicide or aluminide among them. They were listed beforehand, but the model was then changed after runs on closely related cycles, and a few weren't calculated. In rev-vdW-DF2 it grew the metal in 13 of 15 that did (7 if every adsorbate crowds every other, and 4 in RPBE), though two of those were only a Cu precursor's own decomposition. The count stayed at 13 until more of nitrogen's steps were added, which made it 14, but that came after these results had been seen, so the gain is no test. It grew the metal in just 2 of 12 more that had been set aside as poorer tests. It grew a conducting nitride in 2 of 10 that did, and only from 450 °C. Of 28 that gave an oxide, another nitride or nothing, it wrongly grew the conductor in 11 (4 with that crowding), and nothing in 14. With O₂ or O₃ as the only co-reactant, all 12 processes of Co, Cu, Ni and W really gave oxides, but it gave the metal in 7. It was off by a mean 122 K (23% of the absolute temperature; +89 K with its sign) in 11 lowest reported temperatures of growth, most of all on the nitrides, against 79 K for guessing their median. In 11 temperatures of decomposition, many only bounds and none on Cu or Ni, it was off by 264 K (51%; +264 K), or 135 K (26%; +84 K) with graphite, against 66 K. Those figures count as 650 °C the 2 that didn't grow below that, and the 7 that didn't decompose (1 with graphite)."], "members": [{"member": "Rh(100)", "note": "With shared crowding, none. How much of it would form wasn't calculated. At 400 °C, in most or all of the last cycles, rev-vdW-DF2 favours solid C after Rh(CH2CHCH2)3, by 0.96 eV an atom. The model keeps such atoms on top, for another dose to remove, so a real film may be less pure, or that solid. As the precursor lands, a ligand already lets go of much of its hold on the metal, so its binding includes that, and its first barriers aren't those of the whole molecule. Whether a search finds such a form is partly chance, and can make similar precursors' binding differ by over 2 eV. The precursor's carbon has no sink in the model's main runs, so any that stays shuts the face, and limits the growth by assumption. A lack of deposition by the precursor alone, or a window's upper end, is therefore no sign that it's stable. In the other limit, if its carbon can also become graphite with no barrier, which may be too easy, the precursor alone first goes on depositing at 200 °C in rev-vdW-DF2. Only bare C atoms and chains become graphite, so any other fragments can jam the face, and delay that by over 100 K. At 325 to 400 °C in rev-vdW-DF2; 350 to 375 °C in optB88-vdW the cycles don't settle, but swing, and their mean is given. Such swings need the model's uniform layer, and may not be real. Near or below the simulated amounts of C*, DFT's layers rebuild the face or react, so their saturation is unsure, and a real face may go on reacting.", "r²SCAN+rVV10": 723.0, "optB88-vdW": 698.0, "RPBE": 873.0}, {"member": "Rh(111)", "note": "None up to 923 K in rev-vdW-DF2, r²SCAN+rVV10, optB88-vdW and RPBE. How much of it would form wasn't calculated. As the precursor lands, a ligand already lets go of much of its hold on the metal, so its binding includes that, and its first barriers aren't those of the whole molecule. Whether a search finds such a form is partly chance, and can make similar precursors' binding differ by over 2 eV. The precursor's carbon has no sink in the model's main runs, so any that stays shuts the face, and limits the growth by assumption. A lack of deposition by the precursor alone, or a window's upper end, is therefore no sign that it's stable. In the other limit, if its carbon can also become graphite with no barrier, which may be too easy, the precursor alone first goes on depositing at 175 °C in rev-vdW-DF2. Only bare C atoms and chains become graphite, so any other fragments can jam the face, and delay that by over 100 K. At 50 °C in optB88-vdW the cycles don't settle, but swing, and their mean is given. Such swings need the model's uniform layer, and may not be real."}, {"member": "Rh(211)", "note": "With shared crowding, none. How much of it would form wasn't calculated. At 375 °C rev-vdW-DF2 favours solid C after Rh(CH2CHCH2)3, by 1.08 eV an atom. The model keeps such atoms on top, for another dose to remove, so a real film may be less pure, or that solid. In the model all sites are alike, and each fragment and top has the best place that was found, so on this face every site can act as the step's edge, and the terraces have no paths of their own. As the precursor lands, a ligand already lets go of much of its hold on the metal, so its binding includes that, and its first barriers aren't those of the whole molecule. Whether a search finds such a form is partly chance, and can make similar precursors' binding differ by over 2 eV. The precursor's carbon has no sink in the model's main runs, so any that stays shuts the face, and limits the growth by assumption. A lack of deposition by the precursor alone, or a window's upper end, is therefore no sign that it's stable. In the other limit, if its carbon can also become graphite with no barrier, which may be too easy, the precursor alone first goes on depositing at 225 °C in rev-vdW-DF2. Only bare C atoms and chains become graphite, so any other fragments can jam the face, and delay that by over 100 K.", "rev-vdW-DF2": 623.0, "r²SCAN+rVV10": 623.0, "optB88-vdW": 598.0}]}, {"quantity": "the lowest temperature at which one dose of the precursor by itself leaves a C atom a nm² in broken ligands, in K", "methods_and_checks": ["Our own mean-field simulations of thermal ALD on one face of the film, every 25 °C from 50 to 650 °C, with rate constants from plane-wave DFT: rev-vdW-DF2's structures and vibrations, and each functional's single points. Doses are 10 Pa of the precursor for 2 s and 100 Pa of each co-reactant for 10 s. optB88-vdW is close kin to rev-vdW-DF2, and RPBE has no dispersion, which can give a molecule a false barrier to landing. The model has only the film's own surface and buries free carbon only where a quantity says so, so it can miss the decomposition that ends a real window. It assumes that by-products never return, so that an uphill cycle can run, that a dose of Si or B limits itself, and that just one layer of a compound film can react in a cycle, and mixes freely. It also assumes that H and a co-reactant's own species don't crowd the precursor's, though in DFT's layers they do. Many windows rest on that, so a note gives rev-vdW-DF2's value with shared crowding where it differs. Each cycle has its own list of steps, whose choice can change a carbon-bearing precursor's growth hundreds of times, and decide whether there is any. A full layer can jam, since a step's products need their whole size in it, which can give a false lack of growth. Growth can be very sensitive to those sizes: making one residue 7% smaller cut one cycle's a hundredfold, and giving fragments that differ only in H their own sizes, in place of one, moved some onsets by over 200 K, in several functionals alike. Growth counts as the film's where it's near its composition, the precursor doesn't go on depositing with its residues, and no one foreign solid stays favoured, with over one atom a nm² of its foreign elements on the face, through all the doses (in unlimited growth, the precursor's) of the last cycle, or of most of the last ones where they swing. One usually is after some dose, so a real film may be impure. Growth doesn't count as self-limited where a longer dose of the precursor, or of a co-reactant with Al or Zn, was found to raise the deposit steeply, to several layers. All four functionals put every checked deposition from a halide, a carbonyl or RuO4 too far uphill, by about half of its enthalpy's mean size, so a lack of growth, or etching, may be false even where they agree. This model missed our pass mark against published processes (70% of each outcome right, and temperatures within 50 K, better than guessing their median and 75% in order). So did an earlier version, whose cases guided its changes. It ran at its own doses, on flat faces, and is fitted to no case, but wasn't built blind to any. Growth counted, self-limited or not, at any temperature that the paper tried, unless one foreign solid stayed favoured. The figures are rev-vdW-DF2's. Its new cases are too few for a pass. Of 6 processes that grew the metal, it grew it in 3, but all of those are just old cases with one more dose. In 6 that grew an oxide or a nitride, it grew no metal, but nothing else either. For 7 precursors, its temperatures of decomposition were a mean 219 K from the published ones (42% of the absolute temperature; +162 K with its sign), or 120 K (23%; +40 K) if their carbon can become graphite, against 85 K for guessing their median. Many of the published ones are only upper bounds, and one is disputed. On the old cases, which are no test of the changes, it grew the metal in 19 of the 24 that did (RPBE in 4, and rev-vdW-DF2 in 2 if every adsorbate crowds every other), and wrongly in 3 of the 11 that didn't. It was off by 78 K (16%; +58 K) in 18 lowest reported temperatures of growth, against 47 K for guessing, and by 267 K (50%; +255 K) in 8 of decomposition, or 126 K (24%; +37 K) with graphite, against 86 K. Temperatures outside 50 to 650 °C count as those ends, and without graphite 9 of the 15 precursors didn't decompose below 650 °C. Most of the processes that grew the metal burn the ligands of Ru, Rh or Ir, and none confirms the model's growth from a chloride, or of a silicide or an aluminide. The model also missed our pass mark on published processes for Co, Cu, Ni, Pt, W and four nitrides, with no silicide or aluminide among them. They were listed beforehand, but the model was then changed after runs on closely related cycles, and a few weren't calculated. In rev-vdW-DF2 it grew the metal in 13 of 15 that did (7 if every adsorbate crowds every other, and 4 in RPBE), though two of those were only a Cu precursor's own decomposition. The count stayed at 13 until more of nitrogen's steps were added, which made it 14, but that came after these results had been seen, so the gain is no test. It grew the metal in just 2 of 12 more that had been set aside as poorer tests. It grew a conducting nitride in 2 of 10 that did, and only from 450 °C. Of 28 that gave an oxide, another nitride or nothing, it wrongly grew the conductor in 11 (4 with that crowding), and nothing in 14. With O₂ or O₃ as the only co-reactant, all 12 processes of Co, Cu, Ni and W really gave oxides, but it gave the metal in 7. It was off by a mean 122 K (23% of the absolute temperature; +89 K with its sign) in 11 lowest reported temperatures of growth, most of all on the nitrides, against 79 K for guessing their median. In 11 temperatures of decomposition, many only bounds and none on Cu or Ni, it was off by 264 K (51%; +264 K), or 135 K (26%; +84 K) with graphite, against 66 K. Those figures count as 650 °C the 2 that didn't grow below that, and the 7 that didn't decompose (1 with graphite)."], "members": [{"member": "Rh(100)", "note": "Perhaps lower in rev-vdW-DF2, r²SCAN+rVV10, optB88-vdW and RPBE. As the precursor lands, a ligand already lets go of much of its hold on the metal, so its binding includes that, and its first barriers aren't those of the whole molecule. Whether a search finds such a form is partly chance, and can make similar precursors' binding differ by over 2 eV. The precursor's carbon has no sink in the model's main runs, so any that stays shuts the face, and limits the growth by assumption. A lack of deposition by the precursor alone, or a window's upper end, is therefore no sign that it's stable. In the other limit, if its carbon can also become graphite with no barrier, which may be too easy, the precursor alone first goes on depositing at 200 °C in rev-vdW-DF2. Only bare C atoms and chains become graphite, so any other fragments can jam the face, and delay that by over 100 K. Near or below the simulated amounts of C*, DFT's layers rebuild the face or react, so their saturation is unsure, and a real face may go on reacting.", "rev-vdW-DF2": 323.0, "r²SCAN+rVV10": 323.0, "optB88-vdW": 323.0, "RPBE": 323.0}, {"member": "Rh(111)", "note": "Perhaps lower in rev-vdW-DF2, r²SCAN+rVV10, optB88-vdW and RPBE. As the precursor lands, a ligand already lets go of much of its hold on the metal, so its binding includes that, and its first barriers aren't those of the whole molecule. Whether a search finds such a form is partly chance, and can make similar precursors' binding differ by over 2 eV. The precursor's carbon has no sink in the model's main runs, so any that stays shuts the face, and limits the growth by assumption. A lack of deposition by the precursor alone, or a window's upper end, is therefore no sign that it's stable. In the other limit, if its carbon can also become graphite with no barrier, which may be too easy, the precursor alone first goes on depositing at 175 °C in rev-vdW-DF2. Only bare C atoms and chains become graphite, so any other fragments can jam the face, and delay that by over 100 K.", "rev-vdW-DF2": 323.0, "r²SCAN+rVV10": 323.0, "optB88-vdW": 323.0, "RPBE": 323.0}, {"member": "Rh(211)", "note": "Perhaps lower in rev-vdW-DF2, r²SCAN+rVV10, optB88-vdW and RPBE. In the model all sites are alike, and each fragment and top has the best place that was found, so on this face every site can act as the step's edge, and the terraces have no paths of their own. As the precursor lands, a ligand already lets go of much of its hold on the metal, so its binding includes that, and its first barriers aren't those of the whole molecule. Whether a search finds such a form is partly chance, and can make similar precursors' binding differ by over 2 eV. The precursor's carbon has no sink in the model's main runs, so any that stays shuts the face, and limits the growth by assumption. A lack of deposition by the precursor alone, or a window's upper end, is therefore no sign that it's stable. In the other limit, if its carbon can also become graphite with no barrier, which may be too easy, the precursor alone first goes on depositing at 225 °C in rev-vdW-DF2. Only bare C atoms and chains become graphite, so any other fragments can jam the face, and delay that by over 100 K.", "rev-vdW-DF2": 323.0, "r²SCAN+rVV10": 323.0, "optB88-vdW": 323.0, "RPBE": 323.0}], "agreement": {"all methods but RPBE": {"on_each_member's_sign": {"agree": 3, "disagree": 0}, "on_each_pair's_order": {"agree": 0, "disagree": 0, "too_close_to_tell": 3}}, "all methods": {"on_each_member's_sign": {"agree": 3, "disagree": 0}, "on_each_pair's_order": {"agree": 0, "disagree": 0, "too_close_to_tell": 3}}, "r²SCAN+rVV10 against rev-vdW-DF2": {"on_each_member's_sign": {"agree": 3, "disagree": 0}, "on_each_pair's_order": {"agree": 0, "disagree": 0, "too_close_to_tell": 3}, "mean_difference": 0.0, "mean_absolute_difference_as_percent_of_the_mean_size": 0.0, "mean_absolute_difference_in_changes_between_members_as_percent_of_their_mean_size": null}, "optB88-vdW against rev-vdW-DF2": {"on_each_member's_sign": {"agree": 3, "disagree": 0}, "on_each_pair's_order": {"agree": 0, "disagree": 0, "too_close_to_tell": 3}, "mean_difference": 0.0, "mean_absolute_difference_as_percent_of_the_mean_size": 0.0, "mean_absolute_difference_in_changes_between_members_as_percent_of_their_mean_size": null}, "RPBE against rev-vdW-DF2": {"on_each_member's_sign": {"agree": 3, "disagree": 0}, "on_each_pair's_order": {"agree": 0, "disagree": 0, "too_close_to_tell": 3}, "mean_difference": 0.0, "mean_absolute_difference_as_percent_of_the_mean_size": 0.0, "mean_absolute_difference_in_changes_between_members_as_percent_of_their_mean_size": null}}}, {"quantity": "the lowest temperature at which the precursor by itself goes on depositing if its carbon can also become graphite with no barrier, in K", "methods_and_checks": ["Our own mean-field simulations of thermal ALD on one face of the film, every 25 °C from 50 to 650 °C, with rate constants from plane-wave DFT: rev-vdW-DF2's structures and vibrations, and each functional's single points. Doses are 10 Pa of the precursor for 2 s and 100 Pa of each co-reactant for 10 s. optB88-vdW is close kin to rev-vdW-DF2, and RPBE has no dispersion, which can give a molecule a false barrier to landing. The model has only the film's own surface and buries free carbon only where a quantity says so, so it can miss the decomposition that ends a real window. It assumes that by-products never return, so that an uphill cycle can run, that a dose of Si or B limits itself, and that just one layer of a compound film can react in a cycle, and mixes freely. It also assumes that H and a co-reactant's own species don't crowd the precursor's, though in DFT's layers they do. Many windows rest on that, so a note gives rev-vdW-DF2's value with shared crowding where it differs. Each cycle has its own list of steps, whose choice can change a carbon-bearing precursor's growth hundreds of times, and decide whether there is any. A full layer can jam, since a step's products need their whole size in it, which can give a false lack of growth. Growth can be very sensitive to those sizes: making one residue 7% smaller cut one cycle's a hundredfold, and giving fragments that differ only in H their own sizes, in place of one, moved some onsets by over 200 K, in several functionals alike. Growth counts as the film's where it's near its composition, the precursor doesn't go on depositing with its residues, and no one foreign solid stays favoured, with over one atom a nm² of its foreign elements on the face, through all the doses (in unlimited growth, the precursor's) of the last cycle, or of most of the last ones where they swing. One usually is after some dose, so a real film may be impure. Growth doesn't count as self-limited where a longer dose of the precursor, or of a co-reactant with Al or Zn, was found to raise the deposit steeply, to several layers. All four functionals put every checked deposition from a halide, a carbonyl or RuO4 too far uphill, by about half of its enthalpy's mean size, so a lack of growth, or etching, may be false even where they agree. This model missed our pass mark against published processes (70% of each outcome right, and temperatures within 50 K, better than guessing their median and 75% in order). So did an earlier version, whose cases guided its changes. It ran at its own doses, on flat faces, and is fitted to no case, but wasn't built blind to any. Growth counted, self-limited or not, at any temperature that the paper tried, unless one foreign solid stayed favoured. The figures are rev-vdW-DF2's. Its new cases are too few for a pass. Of 6 processes that grew the metal, it grew it in 3, but all of those are just old cases with one more dose. In 6 that grew an oxide or a nitride, it grew no metal, but nothing else either. For 7 precursors, its temperatures of decomposition were a mean 219 K from the published ones (42% of the absolute temperature; +162 K with its sign), or 120 K (23%; +40 K) if their carbon can become graphite, against 85 K for guessing their median. Many of the published ones are only upper bounds, and one is disputed. On the old cases, which are no test of the changes, it grew the metal in 19 of the 24 that did (RPBE in 4, and rev-vdW-DF2 in 2 if every adsorbate crowds every other), and wrongly in 3 of the 11 that didn't. It was off by 78 K (16%; +58 K) in 18 lowest reported temperatures of growth, against 47 K for guessing, and by 267 K (50%; +255 K) in 8 of decomposition, or 126 K (24%; +37 K) with graphite, against 86 K. Temperatures outside 50 to 650 °C count as those ends, and without graphite 9 of the 15 precursors didn't decompose below 650 °C. Most of the processes that grew the metal burn the ligands of Ru, Rh or Ir, and none confirms the model's growth from a chloride, or of a silicide or an aluminide. The model also missed our pass mark on published processes for Co, Cu, Ni, Pt, W and four nitrides, with no silicide or aluminide among them. They were listed beforehand, but the model was then changed after runs on closely related cycles, and a few weren't calculated. In rev-vdW-DF2 it grew the metal in 13 of 15 that did (7 if every adsorbate crowds every other, and 4 in RPBE), though two of those were only a Cu precursor's own decomposition. The count stayed at 13 until more of nitrogen's steps were added, which made it 14, but that came after these results had been seen, so the gain is no test. It grew the metal in just 2 of 12 more that had been set aside as poorer tests. It grew a conducting nitride in 2 of 10 that did, and only from 450 °C. Of 28 that gave an oxide, another nitride or nothing, it wrongly grew the conductor in 11 (4 with that crowding), and nothing in 14. With O₂ or O₃ as the only co-reactant, all 12 processes of Co, Cu, Ni and W really gave oxides, but it gave the metal in 7. It was off by a mean 122 K (23% of the absolute temperature; +89 K with its sign) in 11 lowest reported temperatures of growth, most of all on the nitrides, against 79 K for guessing their median. In 11 temperatures of decomposition, many only bounds and none on Cu or Ni, it was off by 264 K (51%; +264 K), or 135 K (26%; +84 K) with graphite, against 66 K. Those figures count as 650 °C the 2 that didn't grow below that, and the 7 that didn't decompose (1 with graphite)."], "members": [{"member": "Rh(100)", "note": "With shared crowding, 498 K. As the precursor lands, a ligand already lets go of much of its hold on the metal, so its binding includes that, and its first barriers aren't those of the whole molecule. Whether a search finds such a form is partly chance, and can make similar precursors' binding differ by over 2 eV. The precursor's carbon has no sink in the model's main runs, so any that stays shuts the face, and limits the growth by assumption. A lack of deposition by the precursor alone, or a window's upper end, is therefore no sign that it's stable. In the other limit, if its carbon can also become graphite with no barrier, which may be too easy, the precursor alone first goes on depositing at 200 °C in rev-vdW-DF2. Only bare C atoms and chains become graphite, so any other fragments can jam the face, and delay that by over 100 K. Near or below the simulated amounts of C*, DFT's layers rebuild the face or react, so their saturation is unsure, and a real face may go on reacting.", "rev-vdW-DF2": 473.0, "r²SCAN+rVV10": 473.0, "optB88-vdW": 473.0, "RPBE": 473.0}, {"member": "Rh(111)", "note": "As the precursor lands, a ligand already lets go of much of its hold on the metal, so its binding includes that, and its first barriers aren't those of the whole molecule. Whether a search finds such a form is partly chance, and can make similar precursors' binding differ by over 2 eV. The precursor's carbon has no sink in the model's main runs, so any that stays shuts the face, and limits the growth by assumption. A lack of deposition by the precursor alone, or a window's upper end, is therefore no sign that it's stable. In the other limit, if its carbon can also become graphite with no barrier, which may be too easy, the precursor alone first goes on depositing at 175 °C in rev-vdW-DF2. Only bare C atoms and chains become graphite, so any other fragments can jam the face, and delay that by over 100 K.", "rev-vdW-DF2": 448.0, "r²SCAN+rVV10": 473.0, "optB88-vdW": 448.0, "RPBE": 423.0}, {"member": "Rh(211)", "note": "In the model all sites are alike, and each fragment and top has the best place that was found, so on this face every site can act as the step's edge, and the terraces have no paths of their own. As the precursor lands, a ligand already lets go of much of its hold on the metal, so its binding includes that, and its first barriers aren't those of the whole molecule. Whether a search finds such a form is partly chance, and can make similar precursors' binding differ by over 2 eV. The precursor's carbon has no sink in the model's main runs, so any that stays shuts the face, and limits the growth by assumption. A lack of deposition by the precursor alone, or a window's upper end, is therefore no sign that it's stable. In the other limit, if its carbon can also become graphite with no barrier, which may be too easy, the precursor alone first goes on depositing at 225 °C in rev-vdW-DF2. Only bare C atoms and chains become graphite, so any other fragments can jam the face, and delay that by over 100 K.", "rev-vdW-DF2": 498.0, "r²SCAN+rVV10": 498.0, "optB88-vdW": 523.0, "RPBE": 473.0}], "agreement": {"all methods but RPBE": {"on_each_member's_sign": {"agree": 3, "disagree": 0}, "on_each_pair's_order": {"agree": 0, "disagree": 0, "too_close_to_tell": 3}}, "all methods": {"on_each_member's_sign": {"agree": 3, "disagree": 0}, "on_each_pair's_order": {"agree": 0, "disagree": 0, "too_close_to_tell": 3}}, "r²SCAN+rVV10 against rev-vdW-DF2": {"on_each_member's_sign": {"agree": 3, "disagree": 0}, "on_each_pair's_order": {"agree": 0, "disagree": 0, "too_close_to_tell": 3}, "mean_difference": 8.33, "mean_absolute_difference_as_percent_of_the_mean_size": 1.8, "mean_absolute_difference_in_changes_between_members_as_percent_of_their_mean_size": 50.0}, "optB88-vdW against rev-vdW-DF2": {"on_each_member's_sign": {"agree": 3, "disagree": 0}, "on_each_pair's_order": {"agree": 1, "disagree": 0, "too_close_to_tell": 2}, "mean_difference": 8.33, "mean_absolute_difference_as_percent_of_the_mean_size": 1.8, "mean_absolute_difference_in_changes_between_members_as_percent_of_their_mean_size": 50.0}, "RPBE against rev-vdW-DF2": {"on_each_member's_sign": {"agree": 3, "disagree": 0}, "on_each_pair's_order": {"agree": 1, "disagree": 0, "too_close_to_tell": 2}, "mean_difference": -16.7, "mean_absolute_difference_as_percent_of_the_mean_size": 3.5, "mean_absolute_difference_in_changes_between_members_as_percent_of_their_mean_size": 50.0}}}, {"quantity": "the width of the film's window of self-limited growth up to 400 °C, in K (25 for each temperature in it)", "methods_and_checks": ["Our own mean-field simulations of thermal ALD on one face of the film, every 25 °C from 50 to 650 °C, with rate constants from plane-wave DFT: rev-vdW-DF2's structures and vibrations, and each functional's single points. Doses are 10 Pa of the precursor for 2 s and 100 Pa of each co-reactant for 10 s. optB88-vdW is close kin to rev-vdW-DF2, and RPBE has no dispersion, which can give a molecule a false barrier to landing. The model has only the film's own surface and buries free carbon only where a quantity says so, so it can miss the decomposition that ends a real window. It assumes that by-products never return, so that an uphill cycle can run, that a dose of Si or B limits itself, and that just one layer of a compound film can react in a cycle, and mixes freely. It also assumes that H and a co-reactant's own species don't crowd the precursor's, though in DFT's layers they do. Many windows rest on that, so a note gives rev-vdW-DF2's value with shared crowding where it differs. Each cycle has its own list of steps, whose choice can change a carbon-bearing precursor's growth hundreds of times, and decide whether there is any. A full layer can jam, since a step's products need their whole size in it, which can give a false lack of growth. Growth can be very sensitive to those sizes: making one residue 7% smaller cut one cycle's a hundredfold, and giving fragments that differ only in H their own sizes, in place of one, moved some onsets by over 200 K, in several functionals alike. Growth counts as the film's where it's near its composition, the precursor doesn't go on depositing with its residues, and no one foreign solid stays favoured, with over one atom a nm² of its foreign elements on the face, through all the doses (in unlimited growth, the precursor's) of the last cycle, or of most of the last ones where they swing. One usually is after some dose, so a real film may be impure. Growth doesn't count as self-limited where a longer dose of the precursor, or of a co-reactant with Al or Zn, was found to raise the deposit steeply, to several layers. All four functionals put every checked deposition from a halide, a carbonyl or RuO4 too far uphill, by about half of its enthalpy's mean size, so a lack of growth, or etching, may be false even where they agree. This model missed our pass mark against published processes (70% of each outcome right, and temperatures within 50 K, better than guessing their median and 75% in order). So did an earlier version, whose cases guided its changes. It ran at its own doses, on flat faces, and is fitted to no case, but wasn't built blind to any. Growth counted, self-limited or not, at any temperature that the paper tried, unless one foreign solid stayed favoured. The figures are rev-vdW-DF2's. Its new cases are too few for a pass. Of 6 processes that grew the metal, it grew it in 3, but all of those are just old cases with one more dose. In 6 that grew an oxide or a nitride, it grew no metal, but nothing else either. For 7 precursors, its temperatures of decomposition were a mean 219 K from the published ones (42% of the absolute temperature; +162 K with its sign), or 120 K (23%; +40 K) if their carbon can become graphite, against 85 K for guessing their median. Many of the published ones are only upper bounds, and one is disputed. On the old cases, which are no test of the changes, it grew the metal in 19 of the 24 that did (RPBE in 4, and rev-vdW-DF2 in 2 if every adsorbate crowds every other), and wrongly in 3 of the 11 that didn't. It was off by 78 K (16%; +58 K) in 18 lowest reported temperatures of growth, against 47 K for guessing, and by 267 K (50%; +255 K) in 8 of decomposition, or 126 K (24%; +37 K) with graphite, against 86 K. Temperatures outside 50 to 650 °C count as those ends, and without graphite 9 of the 15 precursors didn't decompose below 650 °C. Most of the processes that grew the metal burn the ligands of Ru, Rh or Ir, and none confirms the model's growth from a chloride, or of a silicide or an aluminide. The model also missed our pass mark on published processes for Co, Cu, Ni, Pt, W and four nitrides, with no silicide or aluminide among them. They were listed beforehand, but the model was then changed after runs on closely related cycles, and a few weren't calculated. In rev-vdW-DF2 it grew the metal in 13 of 15 that did (7 if every adsorbate crowds every other, and 4 in RPBE), though two of those were only a Cu precursor's own decomposition. The count stayed at 13 until more of nitrogen's steps were added, which made it 14, but that came after these results had been seen, so the gain is no test. It grew the metal in just 2 of 12 more that had been set aside as poorer tests. It grew a conducting nitride in 2 of 10 that did, and only from 450 °C. Of 28 that gave an oxide, another nitride or nothing, it wrongly grew the conductor in 11 (4 with that crowding), and nothing in 14. With O₂ or O₃ as the only co-reactant, all 12 processes of Co, Cu, Ni and W really gave oxides, but it gave the metal in 7. It was off by a mean 122 K (23% of the absolute temperature; +89 K with its sign) in 11 lowest reported temperatures of growth, most of all on the nitrides, against 79 K for guessing their median. In 11 temperatures of decomposition, many only bounds and none on Cu or Ni, it was off by 264 K (51%; +264 K), or 135 K (26%; +84 K) with graphite, against 66 K. Those figures count as 650 °C the 2 that didn't grow below that, and the 7 that didn't decompose (1 with graphite)."], "members": [{"member": "Rh(100)", "note": "With shared crowding, 0 K. The precursor's own deposition leaves 0 K of rev-vdW-DF2's window if its carbon can also become graphite with no barrier. At 400 °C, in most or all of the last cycles, rev-vdW-DF2 favours solid C after Rh(CH2CHCH2)3, by 0.96 eV an atom. The model keeps such atoms on top, for another dose to remove, so a real film may be less pure, or that solid. As the precursor lands, a ligand already lets go of much of its hold on the metal, so its binding includes that, and its first barriers aren't those of the whole molecule. Whether a search finds such a form is partly chance, and can make similar precursors' binding differ by over 2 eV. The precursor's carbon has no sink in the model's main runs, so any that stays shuts the face, and limits the growth by assumption. A lack of deposition by the precursor alone, or a window's upper end, is therefore no sign that it's stable. In the other limit, if its carbon can also become graphite with no barrier, which may be too easy, the precursor alone first goes on depositing at 200 °C in rev-vdW-DF2. Only bare C atoms and chains become graphite, so any other fragments can jam the face, and delay that by over 100 K. At 325 to 400 °C in rev-vdW-DF2; 350 to 375 °C in optB88-vdW the cycles don't settle, but swing, and their mean is given. Such swings need the model's uniform layer, and may not be real. Near or below the simulated amounts of C*, DFT's layers rebuild the face or react, so their saturation is unsure, and a real face may go on reacting.", "r²SCAN+rVV10": 0.0, "optB88-vdW": 0.0, "RPBE": 0.0}, {"member": "Rh(111)", "note": "With shared crowding, 25 K. As the precursor lands, a ligand already lets go of much of its hold on the metal, so its binding includes that, and its first barriers aren't those of the whole molecule. Whether a search finds such a form is partly chance, and can make similar precursors' binding differ by over 2 eV. The precursor's carbon has no sink in the model's main runs, so any that stays shuts the face, and limits the growth by assumption. A lack of deposition by the precursor alone, or a window's upper end, is therefore no sign that it's stable. In the other limit, if its carbon can also become graphite with no barrier, which may be too easy, the precursor alone first goes on depositing at 175 °C in rev-vdW-DF2. Only bare C atoms and chains become graphite, so any other fragments can jam the face, and delay that by over 100 K. At 50 °C in optB88-vdW the cycles don't settle, but swing, and their mean is given. Such swings need the model's uniform layer, and may not be real.", "rev-vdW-DF2": 0.0, "r²SCAN+rVV10": 0.0, "optB88-vdW": 0.0, "RPBE": 0.0}, {"member": "Rh(211)", "note": "With shared crowding, 0 K. The precursor's own deposition leaves 0 K of rev-vdW-DF2's window if its carbon can also become graphite with no barrier. At 375 °C rev-vdW-DF2 favours solid C after Rh(CH2CHCH2)3, by 1.08 eV an atom. The model keeps such atoms on top, for another dose to remove, so a real film may be less pure, or that solid. In the model all sites are alike, and each fragment and top has the best place that was found, so on this face every site can act as the step's edge, and the terraces have no paths of their own. As the precursor lands, a ligand already lets go of much of its hold on the metal, so its binding includes that, and its first barriers aren't those of the whole molecule. Whether a search finds such a form is partly chance, and can make similar precursors' binding differ by over 2 eV. The precursor's carbon has no sink in the model's main runs, so any that stays shuts the face, and limits the growth by assumption. A lack of deposition by the precursor alone, or a window's upper end, is therefore no sign that it's stable. In the other limit, if its carbon can also become graphite with no barrier, which may be too easy, the precursor alone first goes on depositing at 225 °C in rev-vdW-DF2. Only bare C atoms and chains become graphite, so any other fragments can jam the face, and delay that by over 100 K.", "rev-vdW-DF2": 75.0, "r²SCAN+rVV10": 75.0, "optB88-vdW": 100.0}]}]}